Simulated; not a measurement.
{"formula": "MoO3", "space_group": "Cmcm", "property": "effective masses", "method": {"name": "r²SCAN without spin–orbit coupling or phonons, as the bare bands' conductivity masses, averaged over each edge's carriers at 300 K", "program": "The DFT code and BoltzTraP2 26.3.1", "known_error": "In our tests against HSE06 with spin–orbit coupling, r²SCAN's mean masses were 8% off for the electrons of 12 semiconductors and 13% off for the holes of nine, which were mostly too light."}, "notes": ["A carrier's mass is the harmonic mean over directions.", "The distance to the next band is the least at one k-point, among the states within 0.1 eV of the edge.", "Coordinates of k are in the reciprocal axes of the conventional cell.", "The remaining notes are on the crystal's structure and ground state.", "A crystal with this formula and space group has been made, but this one began from another, predicted structure, and needn't have the same arrangement of atoms.", "The gap in r²SCAN is typically 20 to 30% too narrow, by our tests."], "caution": "The crystal's structure or ground state is in some doubt; see the notes after the results.", "values": {"electron_mass_mₑ": 0.59, "electron_masses_by_direction_mₑ": {"along c": 0.28, "along b": 1.3, "along a": 1.3}, "electron_density_of_states_mass_mₑ": 1.3, "effective_density_of_conduction_states_at_300_K_per_cm3": 3.7e+19, "conduction_bottom_at": "Γ", "distance_to_the_next_conduction_band_eV": 0.1, "hole_mass_mₑ": 1.7, "hole_masses_by_direction_mₑ": {"along b": 1.6, "along a": 1.7, "along c": 1.9}, "hole_density_of_states_mass_mₑ": 5.1, "effective_density_of_valence_states_at_300_K_per_cm3": 2.9e+20, "valence_top_at": "zone-boundary point k = (0, 1, 0)", "distance_to_the_next_valence_band_eV": 0.03}, "structure": {"cell": {"a": 5.577, "b": 5.627, "c": 7.285}, "sites": [["Mo", "4c", 0, 0.0843, 0.25], ["O", "4a", 0, 0, 0], ["O", "8g", 0.2414, 0.2761, 0.25]], "relaxed_in": "r²SCAN", "starting_structure": "a guess, made by putting other elements into another crystal's structure, and relaxing or resizing it with learned potentials"}, "ground_state": {"method": "r²SCAN", "program": "dft", "energy_above_hull_meV_per_atom": 5, "magnetic_order": "none"}, "notes_on_the_results": {"notes": ["The remaining notes are on the crystal's structure and ground state.", "The crystal lies 5 meV per atom above another structure of this formula, one built by analogy with a form of WO₃, in space group P-1."]}, "run_times": {"this_property": ["r²SCAN single point with band energies, 2 runs (8 atoms, 72 k-points): 7 s (bands at 254 k-points) and 8 s (bands at 90 k-points) on 4 vCPUs (AMD EPYC).", "r²SCAN single point with band energies, 3 runs (8 atoms, 72 k-points): from 5 s (bands at 286 k-points) to 7 s (bands at 320 k-points) on 16 vCPUs (AMD EPYC), summing to 19 s.", "BoltzTraP2, band interpolation and Boltzmann transport (8 atoms, 8 bands, 594 irreducible k-points): 8 s on 4 vCPUs (Intel Xeon).", "Together these used 6.6 vCPU-minutes."]}}